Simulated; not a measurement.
{"material": "P4/mmm CoPt(101) on Fm-3m BaSe(100)", "family": "metals on semiconductors and insulators", "design": {"substrate": "BaSe", "film": "CoPt", "fit": 1}, "method": "One abrupt interface between two stoichiometric slabs in vacuum, at 0 K, with the film strained to the substrate. Indices are on the axes of each space group's standard setting. Each crystal was relaxed beforehand in r²SCAN+rVV10 in VASP. The learned potential PET-MAD ranked its faces and endings, and with D3 chose the arrangement, and but for magnetic metals and some other magnets set the film's thinning and inner displacements and each slab's far face, which DFT holds as they are. r²SCAN+rVV10 in our DFT code (PAW, 480 eV, dipole correction) relaxed up to 6 Å on each side of the interface, and the same atoms of each slab alone, for up to three pairs of endings. The values are those of the pair with the highest work of separation less the cost of its two cuts, which is the potential's less what the bare slabs gain in DFT. Band edges are those of the unstrained bulk crystals in HSE06, plus any spin–orbit shift from r²SCAN in VASP, lined up by the atoms' potentials in each slab's middle, and followed to the interface along any field there.", "check_against_measurements": {"summary": "The barriers were compared with published measurements on 249 pairs, whatever face was measured and with a pair's two barriers related by its measured gap, and were 0.45 eV off for electrons and 0.53 for holes (root mean square), with the largest misses on wide gaps. Their differences between two substrates under one metal beat predicting none, though for electrons only narrowly without the gaps of over 5 eV, but those between two metals on one substrate didn't: they were 0.44 eV off against 0.38, though 70% of those measured at 0.2 eV or more had the right sign. The works were compared with those of 62 pairs, mostly from liquid drops on ceramics or glass and then raised by 28% (the median by which the solid metals' calculated surface energies exceed their liquids' measured surface tensions), and were 0.76 J/m² too high on average, most of all on nitrides, SiC and diamond, and their differences were worse than predicting none (1.04 against 0.54 J/m²). The dipole is unchecked. Where two metals' barriers were calculated to differ by 0.65 eV or more, the measured difference was typically a third of that, so a ranking of metals is the calculation's, and may not hold in real contacts. The 25 electron barriers that were calculated at 0.6 eV or less, with 1.5 eV or more for holes, were 0.5 eV too low on average. About a fifth of the library was added after this comparison: most of its magnets, ordered alloys and semimetals, every crystal of over 24 atoms, and those with Pr, Nd or a noble gas. Eleven electron barriers with those metals, seven of them Cr's, were then 0.77 eV off, or 0.43 without Cr on BN, which was 2.2 eV too low. Three more were stopped unfinished.", "properties": {"electron barrier": {"bar": "missed, with an error in a change of substrate of 0.63 eV, against a bar of 0.40 and 1.31 for predicting no change", "least_change_taken_as_resolved": "0.65 eV"}, "hole barrier": {"bar": "missed, with an error in a change of substrate of 0.80 eV, against a bar of 0.40 and 1.71 for predicting no change", "least_change_taken_as_resolved": "0.8 eV"}}, "failed": {"a barrier's change between two metals on one substrate": "an error of 0.44 eV, against a bar of 0.40 and 0.38 for predicting no change", "work of separation": "an error in a change of 1.04 J/m², against a bar of 0.45 and 0.54 for predicting no change"}}, "known_limit": "Against measurements of liquid metals on crystals with a gap, this method's works of separation did worse than predicting no change. They are those of ideal, clean faces, and can be many times the measured ones, above all on diamond, SiC and nitrides. Our DFT code often warns that a k-mesh, which is shifted off Γ, lacks the crystal's symmetry. For 107 bulk crystals with that warning, the HSE06 gaps were within 0.1 eV of VASP's. Its effect on the slabs is untested.", "warnings": ["Nothing tests how far the two crystals would react in time, or whether this interface could be grown. Other faces, endings or oxygen contents can give very different values."], "substrate": {"formula": "BaSe", "space_group": "Fm-3m", "lattice_lengths_A": [6.609, 6.609, 6.609], "face": "(100)", "cells_in_the_ending": 1, "outer_planes_before_relaxing": "BaSe, BaSe at 3.3 Å", "on_the_relaxed_bare_face": "each element's outermost atom lies at a depth of 0.0 Å for Se and 0.0 Å for Ba", "hse06_gap_eV": 2.67, "r2scan_rvv10_gap_without_spin_orbit_coupling_eV": 2.31, "spin_orbit_coupling_included": true, "bare_ionisation_energy_eV": 4.77, "bare_electron_affinity_eV": 2.1}, "film": {"formula": "CoPt", "space_group": "P4/mmm", "lattice_lengths_A": [2.672, 2.672, 3.711], "face": "(101)", "cells_in_the_ending": 1, "outer_planes_before_relaxing": "CoPt, CoPt at 2.2 Å", "on_the_relaxed_bare_face": "each element's outermost atom lies at a depth of 0.0 Å for Pt and 0.1 Å for Co", "note": "The lattice lengths are the unstrained crystal's, and the bare levels the strained film's.", "bare_work_function_eV": 4.98}, "fit": "5 cells of CoPt(101) on 3 of BaSe(100), with [10-1] along [011], in 65.5 Å² and 96 atoms; the film is strained by +5.0% and +2.2% in the plane and −3.9% along its normal", "values": {"electron_barrier_eV": 0.6, "hole_barrier_eV": 2.06, "work_of_separation_J_per_m2": 1.12, "shortest_distance_across_A": 2.66, "interface_dipole_eV": 2.28}, "standard_errors": {}, "definitions": {"electron_barrier_eV": "The substrate's conduction edge less the Fermi level.", "hole_barrier_eV": "The Fermi level less the substrate's valence edge.", "work_of_separation_J_per_m2": "The energy to part the interface into two relaxed slabs, with the film still strained.", "shortest_distance_across_A": "The shortest distance between an atom of the substrate and one of the film.", "interface_dipole_eV": "How far joining raises the film's levels against the substrate's, from where a common vacuum level puts them."}, "search": ["the learned potential PET-MAD, with D3's dispersion, relaxed 32 placings, and has a work of separation of 1.45 J/m² for this one", "BaSe ends, before relaxing and in one cell of its face, in BaSe, BaSe at 3.3 Å", "CoPt ends, before relaxing and in one cell of its face, in CoPt, CoPt at 2.2 Å", "CoPt's (101) is (111) on the fcc-like axes that are often used for it", "the potential has no spin, and was given Ni in place of Co", "in the search, ferromagnetic CoPt kept its bulk's structure throughout"], "other_endings": [], "bonding": "shortest distance across 2.66 Å (Co–Se, the film's atom first); contacts within 1.17 times their covalent radii and 0.7 Å of both atoms' shortest: Co–Se 6.1 per nm² at 2.66–2.81 Å, Pt–Se 1.5 per nm² at 2.76 Å, Pt–Ba 6.1 per nm² at 2.96–3.19 Å, Co–Ba 4.6 per nm² at 3.33–3.38 Å", "structure": {"cell_A": [[4.673, 0.0, 0.0], [0.0, 14.02, 0.0], [0.0, 0.0, 43.2]], "symbols": "Ba Se Ba Se Ba Se Ba Se Ba Se Ba Se Ba Se Ba Se Ba Se Ba Se Ba Se Ba Se Ba Se Ba Se Ba Se Ba Se Ba Se Ba Se Co Pt Co Pt Co Pt Co Pt Co Pt Co Pt Co Pt Co Pt Co Pt Co Pt Co Pt Co Pt Co Pt Co Pt Co Pt Co Pt Co Pt Co Pt Co Pt Co Pt Co Pt Co Pt Co Pt Co Pt Co Pt Co Pt Co Pt Co Pt Co Pt Co Pt", "substrate_atoms": 36, "positions_from_the_learned_potential_A": [[2.34, 2.34, 6.88], [0.0, 0.01, 6.86], [0.0, 0.01, 10.11], [2.34, 2.34, 10.12], [2.34, 2.34, 13.43], [0.0, 0.0, 13.43], [0.0, 0.0, 16.74], [2.34, 2.34, 16.74], [2.33, 2.32, 20.06], [4.67, 14.02, 19.99], [4.63, 14.01, 23.23], [2.32, 2.32, 23.54], [2.34, 7.01, 6.88], [0.0, 4.68, 6.86], [0.0, 4.68, 10.11], [2.34, 7.02, 10.12], [2.34, 7.01, 13.43], [-0.0, 4.67, 13.43], [-0.0, 4.67, 16.74], [2.34, 7.01, 16.74], [2.32, 7.0, 20.01], [4.67, 4.7, 20.01], [4.6, 4.62, 23.24], [2.38, 6.99, 23.93], [2.34, 11.69, 6.88], [0.0, 9.35, 6.86], [0.0, 9.35, 10.11], [2.34, 11.69, 10.12], [2.34, 11.68, 13.43], [-0.0, 9.35, 13.43], [-0.0, 9.35, 16.74], [2.34, 11.68, 16.74], [2.32, 11.68, 20.07], [4.67, 9.32, 20.0], [4.61, 9.38, 23.24], [2.32, 11.68, 23.54], [4.4, 11.2, 36.34], [2.06, 12.6, 36.34], [1.32, 11.2, 34.26], [3.66, 12.6, 34.26], [2.92, 11.2, 32.17], [0.58, 12.6, 32.17], [4.51, 11.2, 30.09], [2.18, 12.6, 30.09], [1.44, 11.2, 28.01], [3.77, 12.6, 28.01], [3.03, 11.2, 25.92], [0.69, 12.6, 25.92], [4.4, 14.01, 36.34], [2.06, 1.39, 36.34], [1.32, 14.01, 34.26], [3.66, 1.39, 34.26], [2.92, 14.01, 32.17], [0.58, 1.39, 32.17], [4.51, 14.01, 30.09], [2.18, 1.39, 30.09], [1.44, 14.01, 28.01], [3.77, 1.39, 28.01], [3.03, 14.01, 25.92], [0.69, 1.39, 25.92], [4.4, 2.79, 36.34], [2.06, 4.19, 36.34], [1.32, 2.79, 34.26], [3.66, 4.19, 34.26], [2.92, 2.79, 32.17], [0.58, 4.19, 32.17], [4.51, 2.79, 30.09], [2.18, 4.19, 30.09], [1.44, 2.79, 28.01], [3.77, 4.19, 28.01], [3.03, 2.79, 25.92], [0.69, 4.19, 25.92], [4.4, 5.59, 36.34], [2.06, 7.0, 36.34], [1.32, 5.59, 34.26], [3.66, 7.0, 34.26], [2.92, 5.59, 32.17], [0.58, 7.0, 32.17], [4.51, 5.59, 30.09], [2.18, 7.0, 30.09], [1.44, 5.59, 28.01], [3.77, 7.0, 28.01], [3.03, 5.59, 25.92], [0.69, 7.0, 25.92], [4.4, 8.4, 36.34], [2.06, 9.8, 36.34], [1.32, 8.4, 34.26], [3.66, 9.8, 34.26], [2.92, 8.4, 32.17], [0.58, 9.8, 32.17], [4.51, 8.4, 30.09], [2.18, 9.8, 30.09], [1.44, 8.4, 28.01], [3.77, 9.8, 28.01], [3.03, 8.4, 25.92], [0.69, 9.8, 25.92]], "relaxed_positions_A": [[2.34, 2.34, 6.88], [0.0, 0.01, 6.86], [0.0, 0.01, 10.11], [2.34, 2.34, 10.12], [2.34, 2.34, 13.43], [0.0, 0.0, 13.43], [0.0, 0.0, 16.74], [2.34, 2.34, 16.74], [2.33, 2.33, 20.03], [4.67, 14.02, 19.96], [4.65, 13.99, 23.21], [2.34, 2.31, 23.34], [2.34, 7.01, 6.88], [0.0, 4.68, 6.86], [0.0, 4.68, 10.11], [2.34, 7.02, 10.12], [2.34, 7.01, 13.43], [0.0, 4.67, 13.43], [0.0, 4.67, 16.74], [2.34, 7.01, 16.74], [2.33, 7.0, 20.04], [4.67, 4.69, 20.0], [4.66, 4.63, 23.26], [2.29, 7.02, 23.61], [2.34, 11.69, 6.88], [0.0, 9.35, 6.86], [0.0, 9.35, 10.11], [2.34, 11.69, 10.12], [2.34, 11.68, 13.43], [0.0, 9.35, 13.43], [0.0, 9.35, 16.74], [2.34, 11.68, 16.74], [2.33, 11.68, 20.02], [4.67, 9.32, 19.99], [4.66, 9.39, 23.23], [2.33, 11.69, 23.3], [4.34, 11.18, 36.45], [2.0, 12.59, 36.45], [1.26, 11.18, 34.37], [3.59, 12.59, 34.37], [2.85, 11.18, 32.28], [0.52, 12.59, 32.28], [4.49, 11.19, 30.14], [2.19, 12.59, 30.18], [1.39, 11.23, 28.1], [3.76, 12.58, 28.01], [3.02, 11.24, 25.87], [0.81, 12.58, 25.95], [4.34, 13.99, 36.45], [2.0, 1.37, 36.45], [1.26, 13.99, 34.37], [3.59, 1.37, 34.37], [2.85, 13.99, 32.28], [0.52, 1.37, 32.28], [4.5, 13.98, 30.14], [2.17, 1.37, 30.17], [1.4, 13.98, 28.06], [3.8, 1.41, 28.05], [2.96, 14.1, 26.08], [0.76, 1.43, 25.93], [4.34, 2.77, 36.45], [2.0, 4.17, 36.45], [1.26, 2.77, 34.37], [3.59, 4.17, 34.37], [2.85, 2.77, 32.28], [0.52, 4.17, 32.28], [4.49, 2.81, 30.15], [2.16, 4.18, 30.18], [1.39, 2.74, 28.1], [3.69, 4.18, 28.0], [3.04, 2.8, 25.86], [0.83, 4.18, 26.06], [4.34, 5.58, 36.45], [2.0, 6.98, 36.45], [1.26, 5.58, 34.37], [3.59, 6.98, 34.37], [2.85, 5.58, 32.28], [0.52, 6.98, 32.28], [4.5, 5.57, 30.14], [2.19, 6.98, 30.18], [1.41, 5.66, 28.08], [3.81, 7.0, 28.04], [2.97, 5.68, 25.98], [0.71, 7.01, 25.87], [4.34, 8.38, 36.45], [2.0, 9.78, 36.45], [1.26, 8.38, 34.37], [3.59, 9.78, 34.37], [2.85, 8.38, 32.28], [0.52, 9.78, 32.28], [4.49, 8.41, 30.14], [2.15, 9.78, 30.17], [1.41, 8.31, 28.07], [3.7, 9.79, 28.01], [2.99, 8.39, 25.96], [0.81, 9.81, 26.04]], "largest_force_eV_per_A": 0.07}, "run_times": ["structure search with the learned potential PET-MAD and D3 (96 atoms): 128 s on 16 vCPUs (AMD EPYC).", "r²SCAN+rVV10 potentials and edges of a bulk crystal in our DFT code (2 atoms): 7 s on 16 vCPUs (Intel Xeon).", "HSE06 band edges of a bulk crystal in our DFT code (2 atoms): 6 s on 16 vCPUs (AMD EPYC).", "r²SCAN+rVV10 relaxation of a slab in our DFT code, 4 runs (36 to 96 atoms): 25 to 5,252 s each on 16 vCPUs (AMD EPYC, Intel Xeon).", "r²SCAN+rVV10 single point of a slab in our DFT code (96 atoms): 999 s on 60 vCPUs (Intel Xeon).", "r²SCAN+rVV10 single point of a slab in our DFT code, 2 runs (36 to 60 atoms): 41 to 376 s each on 16 vCPUs (AMD EPYC, Intel Xeon).", "r²SCAN+rVV10 single point of a slab in our DFT code, with no result as it stopped with an error, 2 runs: 997 to 1,024 s each on 16 vCPUs (Intel Xeon)."]}